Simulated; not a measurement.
{"formula": "Ba4RhSbO8", "space_group": "Cmmm", "property": "lattice thermal conductivity", "of": {"temperature_K": 300}, "method": {"name": "the phonons' Boltzmann equation with three-phonon, four-phonon and isotope scattering, and wave-like tunnelling between branches, on forces from r²SCAN", "program": "The DFT code, phono3py 4.13 and FourPhonon 1.3, with our own scripts for the force constants", "known_error": "In our test of r²SCAN near 300 K on 44 crystals that are bonded in three dimensions, it lay typically 13% above single crystals' measured values and 50% above polycrystals', and one in ten was off by a factor of 2."}, "notes": ["The crystal is taken as perfectly ordered, and any mixing of its elements on one kind of site, as in a solid solution, would usually lower the conductivity, and greatly if their masses differ widely.", "The conductivity is a mean over directions, for the perfect lattice as it is at 0 K, whether or not that survives to this temperature.", "The force constants were fitted to the forces in 100 randomly displaced supercells, with Born charges found by perturbation theory with r²SCAN.", "The strongest bonds set the cubic forces' share, which says little of a loosely held atom.", "The carriers' medians are weighted by the heat that each mode carries, and that of the free path needn't be the product of the other two. These medians follow whichever modes still carry the heat, so more scattering can raise them.", "Branches are counted from the lowest at each wavevector.", "The phonons' mesh has 486 wavevectors, and a listed mode's share of the heat is that of all its equivalent wavevectors together. The modes nearest Γ also stand for the longer waves that the mesh misses, so their shares, and those of the lowest frequencies, depend on the mesh.", "Tunnelling between branches is in the conductivity, and is left out of the shares of the heat and of the medians.", "An element's sites are numbered in the order in which the structure lists them.", "Wavevectors q are in the reciprocal axes of the conventional cell. After ≡ comes the shortest equivalent one.", "The values leave out spin–orbit coupling."], "caution": "The crystal's structure or ground state is in some doubt; see the notes after the results.", "structure": {"cell": {"a": 5.76, "b": 13.321, "c": 5.76}, "sites": [["Ba", "4i", 0, 0.3535, 0], ["Ba", "4j", 0, 0.144, 0.5], ["Rh", "2a", 0, 0, 0], ["Sb", "2c", 0.5, 0, 0.5], ["O", "4i", 0, 0.158, 0], ["O", "4j", 0, 0.3509, 0.5], ["O", "8o", 0.2535, 0, 0.2576]], "relaxed_in": "r²SCAN", "starting_structure": "a guess, made by putting other elements into another crystal's structure, and relaxing or resizing it with learned potentials"}, "values": {"conductivity_W_per_m_K": 3.8, "conductivity_by_axis_W_per_m_K": {"a": 4.5, "b": 2.8, "c": 4.2}, "isotopically_pure_conductivity_W_per_m_K": 3.8, "conductivity_in_100_nm_grains_W_per_m_K": 2.7, "conductivity_by_axis_within_one_100_nm_grain_W_per_m_K": {"a": 3.3, "b": 1.9, "c": 3.1}, "frequency_below_which_heat_is_carried_in_100_nm_grains_cm-1": {"50%": 64, "90%": 317}, "percent_of_heat_by_the_lowest_three_branches_in_100_nm_grains": 61, "lattice_thermal_diffusivity_mm2_per_s": 1.7, "isochoric_heat_capacity_MJ_per_m3_K": 2.22, "heat_carriers": {"median_free_path_nm": 36, "median_speed_km_per_s": 2.6, "median_lifetime_ps": 12, "percent_of_heat_capacity_that_carries_half_the_heat": 0.74}, "frequency_below_which_heat_is_carried_cm-1": {"50%": 52, "90%": 211}, "percent_of_heat_by_frequency_cm-1": {"0 to 50": 42, "50 to 100": 34, "100 to 150": 6, "150 to 200": 6, "200 to 250": 3, "250 to 300": 0, "300 to 350": 2, "350 to 400": 2, "over 400": 4}, "percent_of_heat_by_branch": {"1": 25, "2": 22, "3": 26, "4": 2, "5": 1, "6": 1, "7 to 42": 24}, "modes_that_carry_the_most_heat": [{"branch": 3, "at": "q = (1/9, 1/3, 1/9)", "equivalent_wavevectors": 8, "frequency_cm-1": 62, "speed_km_per_s": 4.7, "lifetime_ps": 14, "percent_of_heat": 3.9}, {"branch": 3, "at": "q = (1/9, 0, 0)", "equivalent_wavevectors": 2, "frequency_cm-1": 35, "speed_km_per_s": 5.3, "lifetime_ps": 33, "percent_of_heat": 3.3}, {"branch": 3, "at": "q = (0, 0, 1/9)", "equivalent_wavevectors": 2, "frequency_cm-1": 35, "speed_km_per_s": 5.3, "lifetime_ps": 31, "percent_of_heat": 3.1}, {"branch": 3, "at": "q = (1/9, 0, 1/9)", "equivalent_wavevectors": 4, "frequency_cm-1": 51, "speed_km_per_s": 5.3, "lifetime_ps": 17, "percent_of_heat": 3.0}, {"branch": 3, "at": "q = (1/9, 1/3, 0)", "equivalent_wavevectors": 4, "frequency_cm-1": 52, "speed_km_per_s": 4.6, "lifetime_ps": 18, "percent_of_heat": 2.9}, {"branch": 3, "at": "q = (0, 1/3, 1/9)", "equivalent_wavevectors": 4, "frequency_cm-1": 52, "speed_km_per_s": 4.6, "lifetime_ps": 16, "percent_of_heat": 2.6}, {"branch": 3, "at": "q = (0, 1/3, 0)", "equivalent_wavevectors": 2, "frequency_cm-1": 44, "speed_km_per_s": 5.1, "lifetime_ps": 20, "percent_of_heat": 2.5}, {"branch": 1, "at": "q = (1/9, 0, 0)", "equivalent_wavevectors": 2, "frequency_cm-1": 16, "speed_km_per_s": 2.5, "lifetime_ps": 93, "percent_of_heat": 2.1}], "heat_capacity_weighted_anharmonic_linewidth_percent_of_frequency": 3.4, "cubic_forces_at_classical_thermal_displacements_percent_of_harmonic": 17, "four_phonon_percent_of_heat_carrying_phonons_scattering": 8, "tunnelling_percent_of_conductivity": 8}, "ground_state": {"method": "r²SCAN", "program": "dft", "energy_above_hull_meV_per_atom": 0, "magnetic_order": "none"}, "notes_on_the_results": {"notes": ["The conductivity would be 9% higher without four-phonon scattering, and 1% lower in the relaxation-time approximation.", "Our own correction for the longest sound waves, which phono3py's mesh samples poorly, gives 14% of the conductivity.", "The grains' walls are taken to scatter every phonon. The conductivity in grains includes 0.32 W/(m K) of tunnelling, which was calculated again with the walls' scattering added to the modes' widths. The values by axis within one grain include tunnelling.", "Tunnelling isn't calculated again for the mean values without four-phonon scattering and with one isotope of each element, but is held at 0.32 W/(m K).", "By the fitted force constants, the lowest optical mode at Γ is 81 cm⁻¹, moving the atoms mostly along c, with 95% of its kinetic energy on Ba (93% on Ba2); and the lowest mode of the waves that double the cell, at the zone-boundary point q = (1, 0, 0) ≡ (0, 1, 0), is 46 cm⁻¹, moving the atoms mostly along c, with 54% of its kinetic energy on Ba (28% on Ba1 and 26% on Ba2), 16% on Sb, 16% on O and 14% on Rh. A mode can be low because its atoms are heavy, so these shares needn't show which atom is held most loosely.", "A separate calculation of its harmonic spectrum, by frozen waves, found no imaginary mode at its own wavevectors.", "The remaining notes are on the crystal's structure and ground state.", "In our tests on compounds of Rh, Ir, Pd, Pt or Au with oxygen or a halogen, so narrow a gap in r²SCAN was typically 45 to 65% narrower than HSE06's, which may itself be too wide."]}, "run_times": {"this_property": ["Drawing of randomly displaced supercells: 2 s on 4 vCPUs (AMD EPYC).", "r²SCAN single point, 96 runs: from 7 s (42 atoms, 12 k-points) to 33 s (70 atoms, 18 k-points) on 16 vCPUs (AMD EPYC), summing to 24 min.", "r²SCAN single point, 8 runs (42 atoms): from 17 s to 24 s (both of those: 9 k-points) on 4 vCPUs (AMD EPYC), summing to 2.9 min.", "r²SCAN DFPT permittivity and Born charges with their ground state (14 atoms, 200 k-points, further k-points of its own for the field's response): 73 s on 16 vCPUs (AMD EPYC).", "phono3py and FourPhonon, phonon Boltzmann transport with three-phonon scattering and randomly sampled four-phonon processes, after a fit of force constants to given forces (14 atoms, 486 three-phonon q-points): 4.3 min on 16 vCPUs (Intel Xeon).", "Together these used 8.2 vCPU-hours."]}}